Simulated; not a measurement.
{"formula": "Ta3PdAu", "space_group": "I4mm", "property": "plasma frequency and Fermi velocity", "method": {"name": "r²SCAN", "program": "The DFT code and BoltzTraP2 26.3.1", "known_error": "In our tests on 28 metals, its plasma frequencies missed the measured ones by 13% in the median and were mostly too high, most of all in the magnets Fe and FeSn, at 1.7 and 2.6 times the measured."}, "notes": ["BoltzTraP2 interpolated the bands from 212 irreducible k-points. The sums over the Fermi surface are at 300 K, without spin–orbit coupling. The plasma frequency is Drude's, unscreened. All electrons are taken to have one mean free path λ, which isn't calculated. Correlations that make electrons heavier are left out."], "structure": {"cell": {"a": 3.338, "c": 15.355}, "sites": [["Ta", "2a", 0, 0, 0], ["Ta", "2a", 0, 0, 0.2081], ["Ta", "2a", 0, 0, 0.6021], ["Pd", "2a", 0, 0, 0.7993], ["Au", "2a", 0, 0, 0.4008]], "relaxed_in": "r²SCAN", "starting_structure": "a guess, made by putting other elements into another crystal's structure, and relaxing or resizing it with learned potentials"}, "values": {"plasma_frequency_eV": 4.27, "rms_fermi_velocity_1e5_m_per_s": 4.74, "resistivity_times_mean_free_path_1e-16_ohm_m2": 13.7, "lowest_plasma_frequency_eV": 2.56, "highest_plasma_frequency_eV": 4.91, "resistivity_times_mean_free_path_along_best_axis_1e-16_ohm_m2": 10.5, "resistivity_times_mean_free_path_along_worst_axis_1e-16_ohm_m2": 34.9}, "ground_state": {"method": "r²SCAN", "program": "dft", "energy_above_hull_meV_per_atom": 0, "magnetic_order": "none"}, "notes_on_the_results": {"notes": ["The plasma frequency is 4.91 eV in the ab plane and 2.56 along c, with a root mean square of 4.27. On their own k-mesh, these sums have 0.53 states per eV and atom at the Fermi level.", "The resistivity times λ is 10.5 × 10⁻¹⁶ Ω m² in the ab plane and 34.9 along c, with a harmonic mean of 13.7."]}, "run_times": {"this_property": ["r²SCAN single point with band energies, 3 runs (5 atoms, 576 k-points): from 16 s (bands at 87 k-points) to 27 s (bands at 320 k-points) on 4 vCPUs (AMD EPYC), summing to 70 s.", "BoltzTraP2, band interpolation and Boltzmann transport, 2 runs (5 atoms, 5 bands): 4 s (87 irreducible k-points) and 4 s (212 irreducible k-points) on 4 vCPUs (Intel Xeon).", "Together these used 5.2 vCPU-minutes."]}}